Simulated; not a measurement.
{"film": "amorphous In–Ga oxide (In:Ga = 1:5)", "defect": "an oxygen vacancy", "series": "Oxygen vacancies in amorphous In–Ga oxide (In:Ga = 1:5), from site to site", "method": "Plane-wave PAW DFT in our DFT code, at the one k-point (¼, ¼, ¼) and at the film's own fixed lattice. r²SCAN found the structures, with the middle of a smooth cutoff at 330 eV in the searches and then at 540 eV. HSE06, DD-PBE0 and HISS are single points at those structures, at 510 eV. DD-PBE0 has 1/ε∞ = 0.298 of exact exchange, by the film's calculated ε∞, and HISS is a double range-separated hybrid. An even number of electrons was relaxed without spin, and then tested for a lower magnetic state in r²SCAN, but in the hybrids only at saddles with a narrow gap. \"HSE06, relaxed\" is no single point, but has each structure converged again in HSE06. At each charge DFT relaxed starting structures about the site, and for a full shell that stayed there a learned potential proposed more. The lowest form at the site was taken, which needn't be the lowest in the cell. Where hops were searched, it then settled, step by step, into any lower minimum that it reaches with its electrons kept, either over less than 0.2 eV or, if that minimum is no hop away, by a way no higher than its lowest hop. Values are for the settled form unless they say otherwise. A vacancy lies at that O site of the perfect film which is left over when all O are matched to those by the least movement, so it can move while trapped electrons stay on some of the same metals. An ionised one often settles at another site, and its main level then includes that move. Annealing, which wasn't done, would let an ionised one find lower sites and the glass close up further about it, and so raise its levels. A hop moves an O or H by over 1.5 Å to another site, or changes what an H is bonded to. It keeps any trapped electrons at every minimum and saddle on its way, and in r²SCAN has a barrier back of at least 0.15 eV. Its barrier is r²SCAN's highest saddle over the start, with no zero-point energy or correction for images. Where it has several, those within 0.1 eV of that one were tested too, and some lower ones, as where its prefactor is large. Its rate adds the waiting time over any of them that lengthens the wait by a quarter or more in some method. An untested one may still be the slowest. A rate is along that one way, and counts no time in any minimum but the start. A hop's end may fall further. A single hop may be undone, so these aren't the activation energies of diffusion. Climbing-image nudged elastic bands (NEBs) ran towards the likeliest neighbouring minima. A saddle was sought at each hump, and any that converged was relaxed down both sides, until saddles, or NEBs with no hump, joined the two ends, or a few rounds had run. The lowest hops found are given, with each sort of end in turn. Rates are from harmonic transition-state theory with quantum modes and no thermal expansion, times Skodje and Truhlar's tunnelling factor for a parabolic barrier. A prefactor is one saddle's rate divided by exp(−barrier/kT), so it includes the zero-point energy, which the barrier leaves out. Every method's rate has r²SCAN's prefactor, in which any other mode within 15 cm⁻¹ of zero counts as 15. The modes are the whole cell's, at the lower cutoff. Structures and charges are r²SCAN's. In, Ga and Zn count as bonded to O within 2.65, 2.35 and 2.5 Å, and to H within 2.45, 2.2 and 2.25. A bond to O is broken or made if it passes that by 0.15 Å on both sides. Coordinates are in Å from the O, the vacant site, the H or the middle of two H.", "film's_making": "The film is modelled by 8 cubic, periodic and stoichiometric cells of 180 atoms, with no surface and no hydrogen of their own. A learned potential cooled each from a melt, at 10 K/ps from 1,900 to 700 K, at no pressure. r²SCAN relaxed the cells to zero pressure, though a cube keeps a shear stress of about 1 GPa, and aged them: it put a vacancy (neutral, and +2) or a proton at each O, or a hydride beside each metal atom, relaxed, undid that and relaxed again, and kept any form that was over 0.04 eV lower with no O–O or metal–metal bond. A wider search can still find lower ones. A sputtered or ALD film isn't made so, and its structure may differ.", "known_errors": "At 34 sites r²SCAN's search was repeated with twice the effort and another seed. Of their 50 lowest barriers, 37 stayed within 0.05 eV. The rest moved by a median of 24%, and three several-fold, mostly as the defect began in another form. At the full cutoff and with opposite finite differences, 12 hops' r²SCAN prefactors moved by 0.08 of a decade (root mean square; 20%), but the harmonic approximation itself wasn't tested. Converged again in cells eight times as large, in r²SCAN at the lower cutoff, 61 barriers moved by 0.10 eV (root mean square; 12% of their mean), and most where the defect rearranges the film widely. Nine more had saddles whose filled level lay over r²SCAN's conduction edge or within 0.3 eV of it, and at least four of those ionised. Even with their electrons kept at the defect, the nine fell by 25% on average (17% in HSE06 at those structures), and two by over 75%. At the same structures, 31 r²SCAN barriers differed in VASP by 0.05 eV (root mean square; 6%). Against the RPA at the same structures, 36 barriers of defects with H were on average 12% lower in r²SCAN, and 7 to 8% in HSE06 and DD-PBE0, while HISS's scattered by 12%. For 24 of bare vacancies, the root mean square difference was 5% in HSE06 and DD-PBE0, 10% in r²SCAN and 14% in HISS. ", "lab_check": "We found no measured barrier or rate that is known to be this defect's, so these values are unchecked. Models of films' anneals and transistors' drift that were built on like calculations have missed their tests against measurements.", "cell": {"atoms": "In12 Ga60 O108", "side_Å": 13.06, "film's_density_g/cm³": 5.5}, "site": "cell 3, site 151 (Ga3), an O that was chosen at random, apart from its cell's others", "charges": [{"charge": "+2", "start": {"vacant_O_site_in_the_perfect_film": {"its_metals_(and_how_many_O_each_has)": "Ga at 1.83 Å (4 O), Ga at 1.85 Å (4 O), Ga at 2.00 Å (5 O)", "Bader_charge_e": -1.32, "electron's_potential_energy_over_the_mean_at_O_eV": -0.05}}, "search": "12 relaxations at neighbouring places, 34 NEBs and 11 saddles", "hops": [{"hop": "the vacancy moves", "saddles_on_the_way": 2, "at_the_highest": "a rearrangement on the way", "film's_change": {"furthest_move": "O by 2.01 Å", "move_over_0.5_Å": "9 O and 7 Ga", "bonds_broken": "2 In–O and 7 Ga–O", "bonds_made": "2 In–O and 7 Ga–O"}, "saddle": {"its_unstable_mode_moves_most": "Ga", "moving_O's_metals": "Ga at 1.86 Å (4 O), Ga at 1.89 Å (5 O), In at 2.27 Å (5 O)", "atoms_within_3.5_Å_of_the_moving_O_xyz": "O 0.00 0.00 0.00; Ga 1.27 0.83 -1.08; Ga -1.48 -1.11 0.34; In 0.87 0.65 1.99; O -1.89 0.46 1.56; O 2.06 1.53 0.43; Ga -1.97 1.76 0.40; O -1.03 -2.76 -0.33; O 1.94 -0.15 -2.45; O 0.77 2.40 -2.00; O -0.98 3.13 -0.06", "imaginary_wavenumber_cm⁻¹": 115}, "end": {"metals_about_the_emptied_site": "InGa2"}, "end_over_the_start_eV": {"r²SCAN": 0.62, "HSE06": 0.6, "DD-PBE0": 0.59, "HISS": 0.49, "HSE06, relaxed": 0.6}, "barrier_eV": {"r²SCAN": 1.53, "HSE06": 1.59, "DD-PBE0": 1.61, "HISS": 1.6, "HSE06, relaxed": 1.59}, "barrier's_range_across_methods": {"eV": 0.08, "percent_of_their_mean": 5}, "zero-point_change_eV": -0.01, "rates": {"100 °C": {"prefactor_THz": 11.0, "log10_of_the_rate_per_second": {"r²SCAN": -7.6, "HSE06": -8.4, "DD-PBE0": -8.7, "HISS": -8.5, "HSE06, relaxed": -8.4}, "range_in_decades": 1.0}, "250 °C": {"prefactor_THz": 11.0, "log10_of_the_rate_per_second": {"r²SCAN": -1.7, "HSE06": -2.2, "DD-PBE0": -2.4, "HISS": -2.3, "HSE06, relaxed": -2.2}, "range_in_decades": 0.7}, "400 °C": {"prefactor_THz": 11.0, "log10_of_the_rate_per_second": {"r²SCAN": 1.6, "HSE06": 1.2, "DD-PBE0": 1.0, "HISS": 1.1, "HSE06, relaxed": 1.2}, "range_in_decades": 0.6}}}, {"hop": "the vacancy moves", "saddles_on_the_way": 1, "film's_change": {"furthest_move": "O by 2.04 Å", "move_over_0.5_Å": "8 O and 8 Ga", "bonds_broken": "2 In–O and 7 Ga–O", "bonds_made": "1 In–O and 9 Ga–O"}, "saddle": {"its_unstable_mode_moves_most": "O", "moving_O's_metals": "Ga at 1.73 Å (3 O), Ga at 1.87 Å (4 O), In at 2.45 Å (6 O)", "atoms_within_3.5_Å_of_the_moving_O_xyz": "O 0.00 0.00 0.00; Ga -1.06 1.15 -0.73; Ga 0.10 -1.87 0.10; In 1.63 0.33 1.79; O 1.59 -1.63 1.07; Ga 2.20 0.69 -1.57; O 2.57 1.22 0.06; O -0.54 2.82 -0.55; O -0.17 -2.68 -1.43; O -1.30 -2.47 1.23; O -2.59 0.88 -1.63; O 0.87 2.14 2.47; O 1.24 2.03 -2.42; O 0.38 -0.43 3.37"}, "end": {"metals_about_the_emptied_site": "InGa2"}, "end_over_the_start_eV": {"r²SCAN": 1.53, "HSE06": 1.52, "DD-PBE0": 1.52, "HISS": 1.46, "HSE06, relaxed": 1.5}, "barrier_eV": {"r²SCAN": 2.17, "HSE06": 2.17, "DD-PBE0": 2.16, "HISS": 2.06, "HSE06, relaxed": 2.15}, "barrier's_range_across_methods": {"eV": 0.11, "percent_of_their_mean": 5}, "notes": ["It has no rates, as the start or the saddle has another imaginary mode, or the saddle none."]}, {"hop": "the vacancy moves", "saddles_on_the_way": 1, "at_the_highest": "a rearrangement on the way", "film's_change": {"furthest_move": "O by 2.23 Å", "move_over_0.5_Å": "6 O and 8 Ga", "bonds_broken": "7 Ga–O", "bonds_made": "8 Ga–O"}, "saddle": {"its_unstable_mode_moves_most": "Ga", "moving_O's_metals": "Ga at 1.78 Å (4 O), Ga at 1.83 Å (4 O)", "atoms_within_3.5_Å_of_the_moving_O_xyz": "O 0.00 0.00 0.00; Ga -0.27 -0.70 1.62; Ga 1.52 1.00 -0.21; O -1.22 0.76 2.41; O 2.39 0.10 -1.55; O 1.32 -0.84 2.48; Ga -1.66 2.06 1.29; O 1.15 2.65 -1.11; O 2.14 1.80 1.38; O -2.70 1.57 -0.15; O -0.82 1.63 -2.83; O -1.35 -1.90 2.59", "imaginary_wavenumber_cm⁻¹": 116}, "end": {"metals_about_the_emptied_site": "Ga3"}, "end_over_the_start_eV": {"r²SCAN": 1.53, "HSE06": 1.61, "DD-PBE0": 1.64, "HISS": 1.65, "HSE06, relaxed": 1.61}, "barrier_eV": {"r²SCAN": 2.49, "HSE06": 2.63, "DD-PBE0": 2.7, "HISS": 2.8, "HSE06, relaxed": 2.63}, "barrier's_range_across_methods": {"eV": 0.31, "percent_of_their_mean": 12}, "zero-point_change_eV": -0.05, "rates": {"100 °C": {"prefactor_THz": 41.0, "log10_of_the_rate_per_second": {"r²SCAN": -20.1, "HSE06": -21.8, "DD-PBE0": -22.8, "HISS": -24.2, "HSE06, relaxed": -21.9}, "range_in_decades": 4.2}, "250 °C": {"prefactor_THz": 36.0, "log10_of_the_rate_per_second": {"r²SCAN": -10.5, "HSE06": -11.7, "DD-PBE0": -12.4, "HISS": -13.4, "HSE06, relaxed": -11.8}, "range_in_decades": 3.0}, "400 °C": {"prefactor_THz": 34.0, "log10_of_the_rate_per_second": {"r²SCAN": -5.1, "HSE06": -6.1, "DD-PBE0": -6.7, "HISS": -7.4, "HSE06, relaxed": -6.2}, "range_in_decades": 2.3}}}]}, {"charge": "0", "start": {"vacant_O_site_in_the_perfect_film": {"its_metals_(and_how_many_O_each_has)": "Ga at 1.83 Å (4 O), Ga at 1.85 Å (4 O), Ga at 2.00 Å (5 O)", "Bader_charge_e": -1.32, "electron's_potential_energy_over_the_mean_at_O_eV": -0.05}, "trapped_electrons": {"of_the_highest_filled_level": "Ga with 3 O has 21% (and gains 0.63 e), Ga with 3 O has 19% (and gains 0.58 e)", "closest_of_those_metals": "Ga–Ga at 2.42 Å, against 3.04 in the perfect film"}}, "search": "13 relaxations at neighbouring places, 21 NEBs and 20 saddles", "ionising": "It can give electrons to the conduction band. In r²SCAN the lowest such way found has its top 1.69 eV over the start. That is only an upper bound, and has no rate, since the band lies well over its true edge at this k-point. That way is lower than any hop that was found at this charge, so in r²SCAN it would probably ionise first.", "hops": [{"hop": "the vacancy moves", "saddles_on_the_way": 3, "film's_change": {"furthest_move": "O by 2.00 Å", "move_over_0.5_Å": "3 O and 2 Ga", "bonds_broken": "1 In–O and 3 Ga–O", "bonds_made": "4 Ga–O"}, "saddle": {"its_unstable_mode_moves_most": "O", "moving_O's_metals": "Ga at 1.79 Å (4 O), Ga at 1.86 Å (4 O), In at 2.34 Å (6 O)", "atoms_within_3.5_Å_of_the_moving_O_xyz": "O 0.00 0.00 0.00; Ga -1.16 1.33 -0.29; Ga 0.20 -1.84 -0.17; In 1.84 0.24 1.42; O 1.81 -1.72 0.63; Ga 2.02 0.38 -1.88; O -0.31 2.66 -1.18; O -1.15 -2.54 0.99; O 2.76 1.07 -0.34; O -2.32 0.84 -1.74; O -1.34 2.37 1.43; O 0.64 -0.53 3.04; O 1.21 2.11 2.22; In -2.94 -1.25 0.97; O -0.22 -3.08 -1.39; O -2.02 -0.49 2.77; In -0.77 1.16 3.19", "imaginary_wavenumber_cm⁻¹": 163}, "end": {"trapped_electrons": {"of_the_highest_filled_level": "Ga with 3 O has 33% (and gains 0.90 e), In with 5 O has 9% (and gains 0.24 e)", "closest_of_those_metals": "Ga–In at 2.81 Å, against 3.47 in the perfect film"}, "metals_about_the_emptied_site": "InGa2"}, "end_over_the_start_eV": {"r²SCAN": 0.03, "HSE06": -0.04, "DD-PBE0": -0.05, "HISS": -0.06, "HSE06, relaxed": -0.04}, "barrier_eV": {"r²SCAN": 2.18, "HSE06, relaxed": 2.5}, "barrier's_range_across_methods": {"eV": 0.32, "percent_of_their_mean": 14}, "zero-point_change_eV": -0.11, "notes": ["At the saddle, in HSE06, DD-PBE0 and HISS, the electrons lie in the conduction band, so there is no value.", "At the saddle, in r²SCAN and relaxed HSE06, the highest filled level lies over the conduction edge or within 0.3 eV of it, so in a larger cell the band may take its electrons.", "At the saddle, in HSE06, DD-PBE0 and HISS, two electrons are unpaired, though the structure was found without spin.", "At the saddle, the program warns of gap_may_close in HSE06, DD-PBE0 and HISS."]}]}], "note_on_the_runs": "A run of rough relaxations has up to four, with the time of all and the steps of the longest.", "run_times": ["rough r²SCAN relaxations of a search, in our DFT code, 7 runs (179 atoms): 68 to 1,131 s each on 4 vCPUs (AMD EPYC, Intel Xeon).", "rough r²SCAN bands, with their saddles and descents, in our DFT code, 25 runs (179 atoms): 182 to 2,052 s each on 8 vCPUs (AMD EPYC, Intel Xeon).", "rough r²SCAN bands, with their saddles and descents, in our DFT code, 30 runs (179 atoms): 266 to 3,505 s each on 4 vCPUs (AMD EPYC, Intel Xeon).", "r²SCAN saddle search and single point, in our DFT code, 5 runs (179 atoms): 241 to 656 s each on 8 vCPUs (AMD EPYC, Intel Xeon).", "single points in HSE06, DD-PBE0, HISS, with the search for lower states, in our DFT code, 8 runs (179 atoms): 41 to 228 s each on one H100.", "HSE06 saddle search and single point, in our DFT code, 4 runs (179 atoms): 31 to 56 s each on one H100.", "r²SCAN relaxation and single point, in our DFT code, 4 runs (179 atoms): 157 to 497 s each on 8 vCPUs (AMD EPYC, Intel Xeon).", "HSE06 relaxation and single point, in our DFT code, 4 runs (179 atoms): 23 to 30 s each on one H100.", "the whole cell's rough r²SCAN force constants, by finite differences, in our DFT code, 6 runs (179 atoms): 184 to 212 s each on one H100."]}